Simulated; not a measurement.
{"property": "how strain changes a point defect's energies", "host": "diamond", "formula": "C", "defect": "As on a site of C paired with a vacancy of C", "symbol": "As_C–v_C", "method": "Plane-wave PAW DFT, in a supercell of 256 sites with one k-point away from Γ, Gaussian smearing of 0.01 eV and no symmetry, at 0 K and without vibrations, dispersion or spin–orbit coupling. Each charge starts from its own lowest site, structure and spin, which a search of many sites, rebonded shapes and random moves had found in r²SCAN and HSE06, without strain and with an older build. HSE06 relaxed the atoms to 0.005 eV/Å without strain, and to 0.01 at each strain of the series. DD-r²SCAN and r²SCAN each moved the atoms again, without strain. Each method has its own lattice and elastic constants, and its cutoff's middle is 390 eV in HSE06, 450 eV in DD-r²SCAN and 450 eV in r²SCAN. DD-r²SCAN is a dielectric-dependent global hybrid on r²SCAN, whose 17.3% of exact exchange is the inverse of r²SCAN's optical permittivity. G₀W₀ gives only the slope of the host's gap, on r²SCAN's orbitals and lattice and among 6×6×6 k-points. Each relaxed cell was searched for lower electronic states, with an open shell's net spin held. A strained one starts from the unstrained structure and magnetic order, so another form may come lower under strain. Dipoles come from the stress less the perfect supercell's, averaged over the defect's own symmetry. Charged formation energies have Kumagai and Oba's correction, with r²SCAN's static permittivity and its slope in the strain. Their dipoles take the band edge's own slope, in place of the program's estimated offset.", "known_error": "Against measurements, and as a share of their mean size, HSE06 missed the volumes of 12 dopants in Si, Ge, GaAs and diamond by 20% on average, the pressure shifts of 16 levels in Si, Ge, GaAs and InP by 19%, and the traceless dipoles of 6 defects in Si and diamond by 26%, with every clear sign right. Most of those levels' shifts are largely the band's own. No other host was checked, and so no oxide or nitride.", "definitions": "Strain and stress are positive in tension. The conventional cell's a lies along x and its b in the plane of x and y, and tensors are listed as xx, yy, zz, yz, xz and xy. The elastic dipole is minus the formation energy's slope in the strain, with the atoms' chemical potentials fixed. The relaxation volume is that energy's slope in the pressure, where 1 Å³ is 6.24 meV/GPa. It's the crystal's change of volume at a fixed number of sites. An atom's listed neighbours are only its nearest, and may leave out bonds that are over about a tenth longer. So these volumes and the series leave out the new site that a vacancy's atom may take elsewhere, which its formation volume and enthalpy would include. A charged defect's values depend on where its electrons go, and have the Fermi level tied to the valence band's top unless they name the conduction band. Where a strain splits either edge, dipoles and slopes take its mean, while the series takes the highest valence state and the lowest conduction one. Under biaxial strain the crystal is a film on the named plane with a free face, and under uniaxial stress a bar along the named direction with free sides, both by linear elasticity. Slopes are for the printed orientation under each equivalent plane or direction. The series takes at each sign the one that lowers the energy most, as if the defect could turn. Each charge is oriented and turned by itself, so the difference of two charges' printed slopes needn't be a level's.", "notes": [], "host_crystal": {"space_group": "Fd-3m", "a_b_c_Å": {"HSE06": [3.545, 3.545, 3.545], "DD-r²SCAN": [3.546, 3.546, 3.546], "r²SCAN": [3.56, 3.56, 3.56]}, "volume_per_atom_Å3": {"HSE06": 5.57, "DD-r²SCAN": 5.57, "r²SCAN": 5.64}, "bulk_modulus_GPa": {"HSE06": 471, "DD-r²SCAN": 471, "r²SCAN": 451}, "elastic_constants_in_HSE06_GPa": {"C11": 1138, "C12": 137, "C44": 609}, "band_gap_eV": {"HSE06": 5.33, "DD-r²SCAN": 5.62, "r²SCAN": 4.36}, "gap_under_pressure_meV_per_GPa": {"HSE06": 5.3, "DD-r²SCAN": 5.4, "r²SCAN": 5.1, "G₀W₀": 6.2}, "dipole_to_add_per_unit_charge_for_the_conduction_band_in_HSE06_eV": [2.5, 2.5, 2.5, 0.0, 0.0, 0.0]}, "states": [{"charge": 1, "net_spin_μB": 2, "structure_in_HSE06": {"point_group_within_0.04_Å": "-3m", "in_words": "One As lies between the sites, with 6 C at 2.01 to 2.02 Å. A site of C, which in the perfect crystal has 4 neighbours at a mean 1.53 Å, is empty, with 3 C at 1.65 Å from its middle. A second has the same distances. The largest moments, in μB, are 0.17 on C, 0.17 on C, 0.17 on C and 0.17 on C.", "nearest_atoms_Å": ["As 0.00 0.00 0.00", "C -1.37 -0.57 -1.37", "C 1.37 -1.37 -0.57", "C 0.57 1.37 -1.37", "C -0.57 -1.37 1.37", "C 1.37 0.57 1.37", "C -1.37 1.37 0.57"]}, "Bader_charges_and_volumes_in_HSE06": "As +1.42 e and 8.8 Å³", "elastic_dipole_eV": {"HSE06": [15.4, 15.4, 15.4, 15.0, -15.0, 15.0], "DD-r²SCAN": [15.6, 15.6, 15.6, 15.4, -15.4, 15.4], "r²SCAN": [15.3, 15.3, 15.3, 15.0, -15.0, 15.0]}, "relaxation_volume_Å3": {"HSE06": 5.2, "DD-r²SCAN": 5.3, "r²SCAN": 5.4}, "relaxation_volume_with_the_Fermi_level_at_the_conduction_band_Å3": {"HSE06": 6.1, "DD-r²SCAN": 6.2, "r²SCAN": 6.3}, "slopes_of_the_formation_energy": {"meV_per_%_of_biaxial_strain": {"(0 0 1), (0 1 0), (1 0 0)": {"HSE06": -271, "DD-r²SCAN": -277, "r²SCAN": -274}}, "meV_per_%_of_strain_under_uniaxial_stress": {"[1 1 0], [1 0 -1], [0 1 1]": {"HSE06": -286, "DD-r²SCAN": -293, "r²SCAN": -287}, "[1 -1 0], [1 0 1], [0 1 -1]": {"HSE06": 18, "DD-r²SCAN": 18, "r²SCAN": 17}}}}, {"charge": 0, "net_spin_μB": 1, "structure_in_HSE06": {"point_group_within_0.04_Å": "2/m", "in_words": "One As lies between the sites, with 6 C at 1.99 to 2.02 Å. A site of C, which in the perfect crystal has 4 neighbours at a mean 1.53 Å, is empty, with 3 C at 1.63 to 1.66 Å from its middle. A second has the same distances. The largest moments, in μB, are 0.19 on C and 0.19 on C.", "nearest_atoms_Å": ["As 0.00 0.00 0.00", "C 1.36 1.34 -0.57", "C -1.36 -1.34 0.57", "C 0.57 -1.34 -1.36", "C -0.57 1.34 1.36", "C 1.37 -0.57 1.37", "C -1.37 0.57 -1.37"]}, "Bader_charges_and_volumes_in_HSE06": "As +1.63 e and 8.2 Å³", "elastic_dipole_eV": {"HSE06": [16.3, 11.4, 16.3, -15.5, -17.0, -15.5], "DD-r²SCAN": [16.5, 11.4, 16.5, -15.9, -17.3, -15.9], "r²SCAN": [16.2, 11.4, 16.2, -15.4, -16.9, -15.4]}, "relaxation_volume_Å3": {"HSE06": 5.0, "DD-r²SCAN": 5.0, "r²SCAN": 5.2}, "slopes_of_the_formation_energy": {"meV_per_%_of_biaxial_strain": {"(0 0 1), (1 0 0)": {"HSE06": -238, "DD-r²SCAN": -242, "r²SCAN": -241}, "(0 1 0)": {"HSE06": -298, "DD-r²SCAN": -304, "r²SCAN": -300}}, "meV_per_%_of_strain_under_uniaxial_stress": {"[1 1 0], [0 1 1]": {"HSE06": 39, "DD-r²SCAN": 41, "r²SCAN": 37}, "[1 -1 0], [0 1 -1]": {"HSE06": -274, "DD-r²SCAN": -280, "r²SCAN": -275}, "[1 0 -1]": {"HSE06": -320, "DD-r²SCAN": -325, "r²SCAN": -319}, "[1 0 1]": {"HSE06": 24, "DD-r²SCAN": 24, "r²SCAN": 24}}}}, {"charge": -1, "net_spin_μB": 0, "structure_in_HSE06": {"point_group_within_0.04_Å": "-3m", "in_words": "One As lies between the sites, with 6 C at 1.99 Å. A site of C, which in the perfect crystal has 4 neighbours at a mean 1.53 Å, is empty, with 3 C at 1.63 Å from its middle. A second has the same distances.", "nearest_atoms_Å": ["As 0.00 0.00 0.00", "C 1.34 1.34 -0.57", "C -1.34 -1.34 0.57", "C 0.57 -1.34 -1.34", "C -0.57 1.34 1.34", "C 1.34 -0.57 1.34", "C -1.34 0.57 -1.34"]}, "Bader_charges_and_volumes_in_HSE06": "As +1.84 e and 7.6 Å³", "elastic_dipole_eV": {"HSE06": [14.5, 14.5, 14.5, -17.3, -17.3, -17.3], "DD-r²SCAN": [14.5, 14.5, 14.5, -17.6, -17.6, -17.6], "r²SCAN": [14.4, 14.4, 14.4, -17.1, -17.1, -17.1]}, "relaxation_volume_Å3": {"HSE06": 4.9, "DD-r²SCAN": 4.9, "r²SCAN": 5.1}, "relaxation_volume_with_the_Fermi_level_at_the_conduction_band_Å3": {"HSE06": 4.1, "DD-r²SCAN": 4.1, "r²SCAN": 4.3}, "slopes_of_the_formation_energy": {"meV_per_%_of_biaxial_strain": {"(0 0 1), (0 1 0), (1 0 0)": {"HSE06": -254, "DD-r²SCAN": -258, "r²SCAN": -256}}, "meV_per_%_of_strain_under_uniaxial_stress": {"[1 1 0], [0 1 1], [1 0 1]": {"HSE06": 49, "DD-r²SCAN": 50, "r²SCAN": 47}, "[1 -1 0], [1 0 -1], [0 1 -1]": {"HSE06": -300, "DD-r²SCAN": -305, "r²SCAN": -300}}}}], "levels": [{"transition": "(+1/0)", "above_the_valence_band_eV": {"HSE06": 0.54, "DD-r²SCAN": 0.68, "r²SCAN": 0.2}, "growth_of_its_distance_from_the_valence_band_meV_per_GPa": {"HSE06": -2, "DD-r²SCAN": -2, "r²SCAN": -2}, "growth_of_its_distance_from_the_conduction_band_meV_per_GPa": {"HSE06": 7, "DD-r²SCAN": 7, "r²SCAN": 7}}, {"transition": "(0/-1)", "above_the_valence_band_eV": {"HSE06": 1.34, "DD-r²SCAN": 1.45, "r²SCAN": 0.98}, "growth_of_its_distance_from_the_valence_band_meV_per_GPa": {"HSE06": 0, "DD-r²SCAN": -1, "r²SCAN": -1}, "growth_of_its_distance_from_the_conduction_band_meV_per_GPa": {"HSE06": 6, "DD-r²SCAN": 6, "r²SCAN": 6}}], "agreement_of_the_methods": "Each of the defect's volumes and slopes has 3 methods. Of the 19 that aren't close to zero, they agree on every sign, and their range is a median 3% of the largest size.", "series_in_HSE06": {"hydrostatic_pressure": {"volume_change_%": [-1.5, 0.0, 1.5], "pressure_GPa": [7.27, 0.0, -6.85], "band_gap_eV": [5.365, 5.327, 5.29], "charge_+1": {"change_in_formation_energy_meV": [231, 0, -231], "the_same_at_the_conduction_band_meV": [269, 0, -268], "mean_distance_from_As_to_its_6_nearest_C_Å": [2.002, 2.015, 2.027], "mean_distance_from_an_empty_site_of_C_to_its_neighbours_less_any_that_has_left_its_site_Å": [1.643, 1.653, 1.664]}, "charge_0": {"change_in_formation_energy_meV": [220, 0, -220], "mean_distance_from_As_to_its_6_nearest_C_Å": [1.988, 1.999, 2.011], "mean_distance_from_an_empty_site_of_C_to_its_neighbours_less_any_that_has_left_its_site_Å": [1.63, 1.64, 1.65]}, "charge_-1": {"change_in_formation_energy_meV": [217, 0, -217], "mean_distance_from_As_to_its_6_nearest_C_Å": [1.974, 1.985, 1.996], "mean_distance_from_an_empty_site_of_C_to_its_neighbours_less_any_that_has_left_its_site_Å": [1.619, 1.629, 1.638]}, "(+1/0)_above_the_valence_band_eV": [0.53, 0.541, 0.553], "(0/-1)_above_the_valence_band_eV": [1.336, 1.339, 1.342]}, "biaxial_strain_on_(0 0 1)_unless_another_is_named": {"strain_%": [-2.0, -1.0, 0.0, 1.0, 2.0], "stress_GPa": [-26.75, -12.89, 0.0, 11.97, 23.08], "volume_change_per_unit_strain": 1.76, "band_gap_eV": [5.068, 5.2, 5.327, 4.951, 4.59], "rise_of_the_valence_top_beyond_its_mean_slope_meV": [146, 69, 0, 130, 254], "what_spin–orbit_coupling_would_add_to_that_rise_meV": [0, 0, 0, -5, -5], "charge_+1": {"change_in_formation_energy_meV": [650, 331, 0, -150, -322], "the_same_at_the_conduction_band_meV": [391, 204, 0, -526, -1059], "mean_distance_from_As_to_its_6_nearest_C_Å": [1.987, 2.0, 2.015, 2.029, 2.043], "mean_distance_from_an_empty_site_of_C_to_its_neighbours_less_any_that_has_left_its_site_Å": [1.628, 1.641, 1.653, 1.666, 1.679]}, "charge_0": {"plane": ["(0 0 1)", "(0 0 1)", null, "(0 1 0)", "(0 1 0)"], "change_in_formation_energy_meV": [397, 209, 0, -302, -611], "mean_distance_from_As_to_its_6_nearest_C_Å": [1.973, 1.986, 1.999, 2.013, 2.027], "mean_distance_from_an_empty_site_of_C_to_its_neighbours_less_any_that_has_left_its_site_Å": [1.616, 1.628, 1.64, 1.652, 1.665]}, "charge_-1": {"change_in_formation_energy_meV": [347, 181, 0, -388, -778], "mean_distance_from_As_to_its_6_nearest_C_Å": [1.96, 1.972, 1.985, 1.998, 2.011], "mean_distance_from_an_empty_site_of_C_to_its_neighbours_less_any_that_has_left_its_site_Å": [1.606, 1.617, 1.629, 1.64, 1.652]}, "(+1/0)_above_the_valence_band_eV": [0.288, 0.419, 0.541, 0.389, 0.252], "(0/-1)_above_the_valence_band_eV": [1.289, 1.311, 1.339, 1.253, 1.173]}, "uniaxial_stress_along_[1 1 0]_unless_another_is_named": {"strain_%": [-1.0, 0.0, 1.0], "stress_GPa": [-12.67, 0.0, 11.93], "volume_change_per_unit_strain": 0.87, "band_gap_eV": [5.246, 5.327, 5.129], "rise_of_the_valence_top_beyond_its_mean_slope_meV": [52, 0, 63], "what_spin–orbit_coupling_would_add_to_that_rise_meV": [-4, 0, -4], "charge_+1": {"direction": ["[1 -1 0]", null, "[1 1 0]"], "change_in_formation_energy_meV": [30, 0, -227], "the_same_at_the_conduction_band_meV": [-51, 0, -425], "mean_distance_from_As_to_its_6_nearest_C_Å": [2.008, 2.015, 2.022], "mean_distance_from_an_empty_site_of_C_to_its_neighbours_less_any_that_has_left_its_site_Å": [1.65, 1.653, 1.663]}, "charge_0": {"direction": ["[1 1 0]", null, "[1 0 -1]"], "change_in_formation_energy_meV": [-45, 0, -318], "mean_distance_from_As_to_its_6_nearest_C_Å": [1.993, 1.999, 2.006], "mean_distance_from_an_empty_site_of_C_to_its_neighbours_less_any_that_has_left_its_site_Å": [1.637, 1.64, 1.649]}, "charge_-1": {"direction": ["[1 1 0]", null, "[1 -1 0]"], "change_in_formation_energy_meV": [-106, 0, -363], "mean_distance_from_As_to_its_6_nearest_C_Å": [1.979, 1.985, 1.991], "mean_distance_from_an_empty_site_of_C_to_its_neighbours_less_any_that_has_left_its_site_Å": [1.626, 1.629, 1.637]}, "(+1/0)_above_the_valence_band_eV": [0.467, 0.541, 0.45], "(0/-1)_above_the_valence_band_eV": [1.277, 1.339, 1.294]}}, "run_times": ["HSE06 relaxation and search for lower states of the perfect supercell, in the DFT code (256 atoms): 571 s on 8 vCPUs (AMD EPYC).", "HSE06 relaxation and search for lower states, in the DFT code, 3 runs (255 atoms): 25 to 51 s each on one H200.", "HSE06 relaxations and searches for lower states under strain of the perfect supercell, in the DFT code, 3 runs (256 atoms): 35 to 52 s each on one H200.", "HSE06 relaxations and searches for lower states under strain of the perfect supercell, in the DFT code, 3 runs (256 atoms): 32 to 60 s each on one H100.", "HSE06 relaxations and searches for lower states under strain, in the DFT code, 2 runs (255 atoms): 145 to 168 s each on one H200.", "HSE06 relaxations and searches for lower states under strain, in the DFT code (255 atoms): 132 s on one H100.", "DD-r²SCAN relaxation and search for lower states of the perfect supercell, in the DFT code (256 atoms): 37 s on one H200.", "DD-r²SCAN relaxation and search for lower states, in the DFT code, 3 runs (255 atoms): 34 to 55 s each on one H200.", "r²SCAN relaxation and search for lower states of the perfect supercell, in the DFT code (256 atoms): 114 s on 8 vCPUs (AMD EPYC).", "r²SCAN relaxation and search for lower states, in the DFT code, 3 runs (255 atoms): 93 to 424 s each on 8 vCPUs (AMD EPYC)."]}